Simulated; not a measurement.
{"material": "F-43m SiGe(110) on I4₁/a SrZnF₄(001)", "family": "junctions of semiconductors and insulators", "design": {"substrate": "SrZnF4", "film": "SiGe", "fit": 1}, "method": "One abrupt interface between two stoichiometric slabs in vacuum, at 0 K, with the film strained to the substrate. Indices are on the axes of each space group's standard setting. Each crystal was relaxed beforehand in r²SCAN+rVV10 in VASP. The learned potential PET-MAD ranked its faces and endings, and with D3 chose the arrangement, and but for magnetic metals and some other magnets set the film's thinning and inner displacements and each slab's far face, which DFT holds as they are. r²SCAN+rVV10 in our DFT code (PAW, 480 eV, dipole correction) relaxed up to 6 Å on each side of the interface, and the same atoms of each slab alone, for up to three pairs of endings. The values are those of the pair with the highest work of separation less the cost of its two cuts, which is the potential's less what the bare slabs gain in DFT. Band edges are those of the unstrained bulk crystals in HSE06, plus any spin–orbit shift from r²SCAN in VASP, lined up by the atoms' potentials in each slab's middle, and followed to the interface along any field there.", "check_against_measurements": {"summary": "The valence offsets were compared with published measurements on 103 pairs, whatever face was measured, and the conduction offsets on 40, many of them derived from measured gaps. They were 0.91 and 0.93 eV off (root mean square). Half of the valence offsets were within 0.38 eV, but 19 missed by over 1 eV, and the worst by 3.9 eV. Sorted afterwards, those with a face that is said to be made neutral by a partly filled plane, or with a warning of a field, did no better than predicting no change, and those with a gap of over 6 eV were about 1.2 eV off. The work and the dipole are unchecked. About a fifth of the library was added after this comparison: most of its magnets, ordered alloys and semimetals, every crystal of over 24 atoms, and those with Pr, Nd or a noble gas.", "properties": {"valence offset": {"bar": "missed, with a mean error in a change of 0.92 eV, against a bar of 0.35 and 1.76 for predicting no change", "least_change_taken_as_resolved": "0.95 eV"}, "conduction offset": {"bar": "missed, with a mean error in a change of 0.70 eV, against a bar of 0.35 and 1.42 for predicting no change", "least_change_taken_as_resolved": "0.95 eV"}}}, "known_limit": "Our DFT code often warns that a k-mesh, which is shifted off Γ, lacks the crystal's symmetry. For 107 bulk crystals with that warning, the HSE06 gaps were within 0.1 eV of VASP's. Its effect on the slabs is untested.", "warnings": ["Nothing tests how far the two crystals would react in time, or whether this interface could be grown. Other faces, endings or oxygen contents can give very different values."], "caution": "Some of these results are doubtful; see the notes after them.", "substrate": {"formula": "SrZnF4", "space_group": "I4_1/a", "lattice_lengths_A": [5.427, 5.427, 11.55], "face": "(001)", "cells_in_the_ending": 1, "outer_planes_before_relaxing": "F₂, SrZn at 1.0 Å, F₂ at 2.0 Å, F₂ at 2.9 Å", "on_the_relaxed_bare_face": "each element's outermost atom lies at a depth of 0.0 Å for F, 0.9 Å for Zn and 1.0 Å for Sr", "hse06_gap_eV": 7.66, "r2scan_rvv10_gap_without_spin_orbit_coupling_eV": 5.89, "spin_orbit_coupling_included": true, "bare_ionisation_energy_eV": 10.05, "bare_electron_affinity_eV": 2.39}, "film": {"formula": "SiGe", "space_group": "F-43m", "lattice_lengths_A": [5.53, 5.53, 5.53], "face": "(110)", "cells_in_the_ending": 1, "outer_planes_before_relaxing": "SiGe, SiGe at 2.0 Å", "on_the_relaxed_bare_face": "each element's outermost atom lies at a depth of 0.0 Å for Ge and 0.7 Å for Si", "note": "The lattice lengths are the unstrained crystal's, and the bare levels the strained film's.", "hse06_gap_eV": 1.01, "r2scan_rvv10_gap_without_spin_orbit_coupling_eV": 0.72, "spin_orbit_coupling_included": true, "bare_ionisation_energy_eV": 5.15, "bare_electron_affinity_eV": 4.15}, "fit": "4 cells of SiGe(110) on 3 of SrZnF₄(001), with [1-10] along [110], in 88.3 Å² and 230 atoms; the film is strained by +4.1% and −1.9% in the plane and −1.0% along its normal", "values": {"valence_offset_eV": 5.89, "conduction_offset_eV": -0.76, "work_of_separation_J_per_m2": 1.01, "shortest_distance_across_A": 1.69, "interface_dipole_eV": 0.99, "alignment": "straddling (type I), with the lower conduction edge in SiGe and the higher valence edge in SiGe"}, "standard_errors": {}, "definitions": {"valence_offset_eV": "The film's valence edge less the substrate's.", "conduction_offset_eV": "The film's conduction edge less the substrate's.", "work_of_separation_J_per_m2": "The energy to part the interface into two relaxed slabs, with the film still strained.", "shortest_distance_across_A": "The shortest distance between an atom of the substrate and one of the film.", "interface_dipole_eV": "How far joining raises the film's levels against the substrate's, from where a common vacuum level puts them."}, "search": ["the learned potential PET-MAD, with D3's dispersion, relaxed 32 placings, and has a work of separation of 1.08 J/m² for this one", "SrZnF₄ ends, before relaxing and in one cell of its face, in F₂, SrZn at 1.0 Å, F₂ at 2.0 Å, F₂ at 2.9 Å", "SiGe ends, before relaxing and in one cell of its face, in SiGe, SiGe at 2.0 Å", "the far face of SiGe, away from the interface, is capped with hydrogen, which the count of atoms includes"], "other_endings": [], "bonding": "shortest distance across 1.69 Å (Si–F, the film's atom first); contacts within 1.17 times their covalent radii and 0.7 Å of both atoms' shortest: Si–F 4.5 per nm² at 1.69–1.76 Å, Ge–Zn 2.3 per nm² at 2.37–2.51 Å, Ge–Sr 2.3 per nm² at 2.99–3.14 Å", "structure": {"cell_A": [[5.427, 5.427, 0.0], [-10.853, 5.427, 0.0], [0.0, 0.0, 57.6]], "symbols": "F F Sr Zn F F F F Sr Zn F F F F Sr Zn F F F F Sr Zn F F F F Sr Zn F F F F Sr Zn F F F F Sr Zn F F F F Sr Zn F F F F Sr Zn F F F F Sr Zn F F F F Sr Zn F F F F Sr Zn F F F F Sr Zn F F F F Sr Zn F F F F Sr Zn F F F F Sr Zn F F F F Sr Zn F F F F Sr Zn F F F F Sr Zn F F F F Sr Zn F F F F Sr Zn F F Ge Si Ge Si Ge Si Ge Si Ge Si Ge Si Ge Si Ge Si Ge Si Ge Si Ge Si Ge Si H H Ge Si Ge Si Ge Si Ge Si Ge Si Ge Si Ge Si Ge Si Ge Si Ge Si Ge Si Ge Si H H Ge Si Ge Si Ge Si Ge Si Ge Si Ge Si Ge Si Ge Si Ge Si Ge Si Ge Si Ge Si H H Ge Si Ge Si Ge Si Ge Si Ge Si Ge Si Ge Si Ge Si Ge Si Ge Si Ge Si Ge Si H H", "substrate_atoms": 126, "positions_from_the_learned_potential_A": [[-4.37, 9.57, 6.99], [-1.06, 6.71, 6.99], [-2.71, 8.14, 7.94], [-5.43, 5.43, 7.89], [-6.79, 4.49, 8.9], [-4.05, 6.35, 8.89], [-4.03, 9.02, 9.86], [-1.39, 7.25, 9.86], [-8.14, 5.42, 10.82], [-5.43, 2.71, 10.83], [-6.32, 4.09, 11.82], [-4.53, 6.76, 11.82], [-1.8, 6.77, 12.72], [-3.62, 9.51, 12.72], [-5.43, 5.43, 13.72], [-2.71, 8.14, 13.72], [-4.08, 7.23, 14.72], [-6.77, 3.62, 14.72], [-1.35, 6.34, 15.61], [-4.08, 9.94, 15.61], [-5.43, 8.14, 16.61], [-2.71, 5.43, 16.61], [-3.62, 6.79, 17.61], [-7.23, 4.06, 17.61], [-4.52, 9.49, 18.49], [-0.91, 6.79, 18.49], [-2.71, 8.14, 19.5], [-5.43, 5.43, 19.5], [-6.79, 4.52, 20.5], [-4.06, 6.34, 20.5], [-3.93, 9.1, 21.4], [-1.61, 7.45, 22.09], [-8.25, 5.61, 22.37], [-5.29, 2.9, 22.69], [-6.59, 4.08, 23.6], [-4.3, 6.91, 23.3], [-1.87, 6.52, 24.63], [-3.74, 9.52, 24.14], [-5.49, 5.77, 25.2], [-2.63, 8.05, 23.87], [-3.96, 6.8, 26.8], [-6.69, 4.13, 26.74], [1.06, 4.15, 6.99], [-6.48, 6.71, 6.99], [-8.14, 8.14, 7.94], [5.43, 5.43, 7.89], [4.06, 4.49, 8.9], [-9.48, 6.35, 8.89], [1.4, 3.59, 9.86], [-6.82, 7.25, 9.86], [2.71, 5.42, 10.82], [-5.43, 8.14, 10.83], [-6.32, 9.52, 11.82], [0.9, 1.33, 11.82], [-7.23, 6.77, 12.72], [1.8, 4.08, 12.72], [0.0, 0.0, 13.72], [2.71, 2.71, 13.72], [1.35, 1.8, 14.72], [-6.77, 9.05, 14.72], [-6.77, 6.34, 15.61], [1.35, 4.52, 15.61], [0.0, 2.71, 16.61], [-8.14, 5.43, 16.61], [-9.05, 6.79, 17.61], [3.62, 4.06, 17.61], [0.91, 4.06, 18.49], [-6.34, 6.79, 18.49], [2.71, 2.71, 19.5], [0.0, 0.0, 19.5], [4.06, 4.52, 20.5], [-9.49, 6.34, 20.5], [1.72, 3.31, 21.59], [-6.7, 7.13, 21.38], [2.52, 5.44, 22.47], [-5.4, 8.21, 22.16], [-6.36, 9.61, 23.05], [0.64, 1.32, 23.44], [-7.68, 6.45, 24.56], [2.2, 3.87, 24.64], [5.17, 5.21, 25.06], [-7.82, 7.95, 25.79], [-0.08, 2.84, 26.89], [-5.9, 8.21, 25.37], [-4.37, 4.15, 6.99], [-1.06, 1.28, 6.99], [-2.71, 2.71, 7.94], [-0.0, 5.43, 7.89], [-1.37, 4.49, 8.9], [1.38, 6.35, 8.89], [-4.03, 3.59, 9.86], [-1.39, 1.83, 9.86], [-2.71, 5.42, 10.82], [-0.0, 2.71, 10.83], [-0.9, 4.09, 11.82], [0.9, 6.76, 11.82], [-1.8, 1.35, 12.72], [-3.62, 4.08, 12.72], [0.0, 5.43, 13.72], [-2.71, 2.71, 13.72], [1.35, 7.23, 14.72], [-1.35, 3.62, 14.72], [-1.35, 0.91, 15.61], [-4.08, 4.52, 15.61], [0.0, 8.14, 16.61], [2.71, 5.43, 16.61], [1.8, 6.79, 17.61], [-1.8, 4.06, 17.61], [-4.52, 4.06, 18.49], [-0.91, 1.37, 18.49], [-2.71, 2.71, 19.5], [0.0, 5.43, 19.5], [-1.37, 4.52, 20.5], [1.37, 6.34, 20.5], [-4.08, 3.62, 21.44], [-1.58, 2.05, 21.73], [-2.49, 5.11, 22.59], [0.04, 2.8, 22.39], [-0.03, 4.67, 22.86], [0.87, 6.91, 23.72], [-2.24, 1.22, 24.84], [-4.06, 4.07, 24.24], [0.27, 5.16, 25.35], [-2.86, 2.9, 25.71], [2.43, 5.45, 27.03], [-1.5, 3.74, 24.63], [-0.51, 3.23, 49.32], [-2.85, 2.85, 49.34], [-1.17, 6.6, 47.44], [0.53, 2.18, 47.45], [-0.49, 3.2, 45.51], [-0.15, 5.58, 45.52], [-1.17, 6.59, 43.58], [0.53, 2.19, 43.58], [-0.49, 3.2, 41.64], [-0.15, 5.58, 41.64], [-7.95, 7.95, 39.71], [0.53, 2.19, 39.71], [-0.49, 3.2, 37.77], [-0.15, 5.58, 37.77], [-1.17, 6.59, 35.84], [0.53, 2.19, 35.84], [-0.49, 3.2, 33.9], [-0.15, 5.58, 33.9], [-1.19, 6.61, 32.0], [0.53, 2.18, 31.96], [-0.53, 3.27, 30.11], [-0.19, 5.64, 30.06], [-0.96, 6.47, 27.95], [0.49, 2.12, 28.32], [0.08, 2.63, 50.61], [-3.43, 3.43, 50.59], [-7.29, 4.58, 49.32], [-4.21, 9.64, 49.34], [-7.95, 7.95, 47.44], [-6.25, 3.54, 47.45], [-7.27, 4.56, 45.51], [-6.94, 6.94, 45.52], [-7.95, 7.95, 43.58], [-6.26, 3.54, 43.58], [-7.27, 4.56, 41.64], [-6.93, 6.94, 41.64], [-3.88, 3.88, 39.71], [-6.26, 3.54, 39.71], [-7.27, 4.56, 37.77], [-6.93, 6.94, 37.77], [-7.95, 7.95, 35.84], [-6.26, 3.54, 35.84], [-7.27, 4.56, 33.9], [-6.93, 6.94, 33.9], [-7.92, 7.93, 31.93], [-6.27, 3.56, 31.95], [-7.26, 4.53, 29.97], [-6.91, 6.9, 29.96], [-8.05, 7.96, 28.15], [-6.11, 3.39, 28.15], [-6.7, 3.99, 50.61], [-4.78, 10.22, 50.59], [2.2, 5.94, 49.32], [-0.14, 5.57, 49.34], [-3.88, 3.88, 47.44], [3.24, 4.9, 47.45], [2.23, 5.91, 45.51], [-2.87, 2.87, 45.52], [-3.88, 3.88, 43.58], [3.24, 4.9, 43.58], [2.23, 5.91, 41.64], [-2.86, 2.87, 41.64], [-5.24, 10.66, 39.71], [3.24, 4.9, 39.71], [2.23, 5.91, 37.77], [-2.86, 2.87, 37.77], [-3.88, 3.88, 35.84], [3.24, 4.9, 35.84], [2.23, 5.91, 33.9], [-2.86, 2.87, 33.9], [-3.89, 3.89, 31.94], [3.27, 4.89, 31.99], [2.17, 5.95, 30.16], [-2.88, 2.87, 29.99], [-3.74, 3.76, 27.92], [3.24, 4.85, 28.37], [2.79, 5.34, 50.61], [-0.71, 6.15, 50.59], [-4.58, 7.3, 49.32], [-6.92, 6.92, 49.34], [-5.24, 10.67, 47.44], [-3.54, 6.26, 47.45], [-4.56, 7.27, 45.51], [-4.22, 9.65, 45.52], [-5.24, 10.66, 43.58], [-3.54, 6.26, 43.58], [-4.56, 7.27, 41.64], [-4.22, 9.65, 41.64], [-1.17, 6.59, 39.71], [-3.54, 6.26, 39.71], [-4.56, 7.27, 37.77], [-4.22, 9.65, 37.77], [-5.24, 10.66, 35.84], [-3.54, 6.26, 35.84], [-4.56, 7.27, 33.9], [-4.22, 9.65, 33.9], [-5.21, 10.64, 31.95], [-3.56, 6.27, 31.96], [-4.52, 7.25, 29.98], [-4.23, 9.64, 29.97], [-5.26, 10.63, 28.06], [-3.29, 6.13, 28.19], [-3.99, 6.7, 50.61], [-7.5, 7.5, 50.59]], "relaxed_positions_A": [[-4.37, 9.57, 6.99], [-1.06, 6.71, 6.99], [-2.71, 8.14, 7.94], [-5.43, 5.43, 7.89], [-6.79, 4.49, 8.9], [-4.05, 6.35, 8.89], [-4.03, 9.02, 9.86], [-1.39, 7.25, 9.86], [-8.14, 5.42, 10.82], [-5.43, 2.71, 10.83], [-6.32, 4.09, 11.82], [-4.53, 6.76, 11.82], [-1.8, 6.77, 12.72], [-3.62, 9.51, 12.72], [-5.43, 5.43, 13.72], [-2.71, 8.14, 13.72], [-4.08, 7.23, 14.72], [-6.77, 3.62, 14.72], [-1.35, 6.34, 15.61], [-4.08, 9.94, 15.61], [-5.43, 8.14, 16.61], [-2.71, 5.43, 16.61], [-3.62, 6.79, 17.61], [-7.23, 4.06, 17.61], [-4.52, 9.49, 18.49], [-0.91, 6.79, 18.49], [-2.71, 8.14, 19.5], [-5.43, 5.43, 19.5], [-6.79, 4.52, 20.5], [-4.06, 6.34, 20.5], [-4.02, 9.05, 21.37], [-1.38, 7.31, 21.57], [-8.29, 5.49, 22.38], [-5.41, 2.85, 22.54], [-6.7, 3.91, 23.63], [-4.26, 6.98, 23.46], [-1.77, 6.63, 24.56], [-3.78, 9.62, 24.33], [-5.51, 5.74, 25.24], [-2.67, 8.22, 24.79], [-3.79, 6.98, 26.57], [-6.92, 3.88, 26.5], [1.06, 4.15, 6.99], [-6.48, 6.71, 6.99], [-8.14, 8.14, 7.94], [5.43, 5.43, 7.89], [4.06, 4.49, 8.9], [-9.48, 6.35, 8.89], [1.4, 3.59, 9.86], [-6.82, 7.25, 9.86], [2.71, 5.42, 10.82], [-5.43, 8.14, 10.83], [-6.32, 9.52, 11.82], [0.9, 1.33, 11.82], [-7.23, 6.77, 12.72], [1.8, 4.08, 12.72], [0.0, 0.0, 13.72], [2.71, 2.71, 13.72], [1.35, 1.8, 14.72], [-6.77, 9.05, 14.72], [-6.77, 6.34, 15.61], [1.35, 4.52, 15.61], [0.0, 2.71, 16.61], [-8.14, 5.43, 16.61], [-9.05, 6.79, 17.61], [3.62, 4.06, 17.61], [0.91, 4.06, 18.49], [-6.34, 6.79, 18.49], [2.71, 2.71, 19.5], [0.0, 0.0, 19.5], [4.06, 4.52, 20.5], [-9.49, 6.34, 20.5], [1.61, 3.4, 21.46], [-6.72, 7.16, 21.49], [2.52, 5.47, 22.44], [-5.39, 8.18, 22.38], [-6.28, 9.75, 23.0], [0.66, 1.4, 23.44], [-7.6, 6.46, 24.43], [2.23, 3.92, 24.51], [5.04, 5.34, 25.06], [-7.81, 7.97, 25.68], [-0.06, 2.73, 26.7], [-5.91, 8.26, 25.22], [-4.37, 4.15, 6.99], [-1.06, 1.28, 6.99], [-2.71, 2.71, 7.94], [-0.0, 5.43, 7.89], [-1.37, 4.49, 8.9], [1.38, 6.35, 8.89], [-4.03, 3.59, 9.86], [-1.39, 1.83, 9.86], [-2.71, 5.42, 10.82], [-0.0, 2.71, 10.83], [-0.9, 4.09, 11.82], [0.9, 6.76, 11.82], [-1.8, 1.35, 12.72], [-3.62, 4.08, 12.72], [0.0, 5.43, 13.72], [-2.71, 2.71, 13.72], [1.35, 7.23, 14.72], [-1.35, 3.62, 14.72], [-1.35, 0.91, 15.61], [-4.08, 4.52, 15.61], [0.0, 8.14, 16.61], [2.71, 5.43, 16.61], [1.8, 6.79, 17.61], [-1.8, 4.06, 17.61], [-4.52, 4.06, 18.49], [-0.91, 1.37, 18.49], [-2.71, 2.71, 19.5], [0.0, 5.43, 19.5], [-1.37, 4.52, 20.5], [1.37, 6.34, 20.5], [-4.08, 3.65, 21.42], [-1.51, 1.97, 21.59], [-2.54, 5.32, 22.52], [-0.0, 2.85, 22.38], [-0.04, 4.72, 22.82], [0.85, 6.97, 23.66], [-2.27, 1.33, 24.62], [-4.12, 4.16, 24.13], [0.27, 5.17, 25.26], [-2.98, 2.98, 25.52], [2.62, 5.45, 26.81], [-1.55, 3.84, 24.53], [-0.53, 3.23, 49.19], [-2.87, 2.86, 49.2], [-1.18, 6.61, 47.31], [0.52, 2.19, 47.31], [-0.5, 3.21, 45.38], [-0.17, 5.59, 45.38], [-1.18, 6.6, 43.44], [0.51, 2.2, 43.45], [-0.5, 3.21, 41.51], [-0.17, 5.59, 41.51], [-7.97, 7.96, 39.57], [0.51, 2.2, 39.57], [-0.5, 3.21, 37.64], [-0.17, 5.59, 37.64], [-1.18, 6.6, 35.7], [0.51, 2.2, 35.7], [-0.5, 3.21, 33.77], [-0.17, 5.59, 33.77], [-1.2, 6.62, 31.86], [0.51, 2.19, 31.82], [-0.57, 3.27, 29.94], [-0.18, 5.62, 29.96], [-0.96, 6.42, 27.86], [0.49, 2.1, 28.18], [0.06, 2.64, 50.48], [-3.44, 3.44, 50.45], [-7.31, 4.59, 49.19], [-4.22, 9.65, 49.2], [-7.97, 7.96, 47.31], [-6.27, 3.55, 47.31], [-7.29, 4.57, 45.38], [-6.95, 6.95, 45.38], [-7.97, 7.96, 43.44], [-6.27, 3.55, 43.45], [-7.29, 4.57, 41.51], [-6.95, 6.94, 41.51], [-3.9, 3.89, 39.57], [-6.27, 3.55, 39.57], [-7.29, 4.57, 37.64], [-6.95, 6.94, 37.64], [-7.97, 7.96, 35.7], [-6.27, 3.55, 35.7], [-7.29, 4.57, 33.77], [-6.95, 6.94, 33.77], [-7.95, 7.94, 31.79], [-6.28, 3.56, 31.82], [-7.27, 4.53, 29.84], [-6.92, 6.9, 29.84], [-8.05, 7.98, 28.03], [-6.2, 3.35, 28.02], [-6.72, 4.0, 50.48], [-4.8, 10.23, 50.45], [2.19, 5.95, 49.19], [-0.15, 5.58, 49.2], [-3.9, 3.89, 47.31], [3.23, 4.91, 47.31], [2.21, 5.92, 45.38], [-2.88, 2.88, 45.38], [-3.9, 3.89, 43.44], [3.22, 4.91, 43.45], [2.21, 5.92, 41.51], [-2.88, 2.87, 41.51], [-5.25, 10.67, 39.57], [3.22, 4.91, 39.57], [2.21, 5.92, 37.64], [-2.88, 2.87, 37.64], [-3.9, 3.89, 35.7], [3.22, 4.91, 35.7], [2.21, 5.92, 33.77], [-2.88, 2.87, 33.77], [-3.91, 3.9, 31.81], [3.24, 4.91, 31.85], [2.17, 5.97, 29.98], [-2.93, 2.91, 29.84], [-3.83, 3.81, 27.72], [3.31, 4.86, 28.24], [2.78, 5.35, 50.48], [-0.73, 6.16, 50.45], [-4.6, 7.3, 49.19], [-6.94, 6.93, 49.2], [-5.25, 10.68, 47.31], [-3.55, 6.26, 47.31], [-4.57, 7.28, 45.38], [-4.24, 9.66, 45.38], [-5.25, 10.67, 43.44], [-3.56, 6.27, 43.45], [-4.57, 7.28, 41.51], [-4.24, 9.66, 41.51], [-1.18, 6.6, 39.57], [-3.56, 6.27, 39.57], [-4.57, 7.28, 37.64], [-4.24, 9.66, 37.64], [-5.25, 10.67, 35.7], [-3.56, 6.27, 35.7], [-4.57, 7.28, 33.77], [-4.24, 9.66, 33.77], [-5.23, 10.65, 31.84], [-3.57, 6.27, 31.82], [-4.54, 7.26, 29.83], [-4.22, 9.64, 29.9], [-5.18, 10.6, 27.98], [-3.3, 6.19, 28.04], [-4.01, 6.71, 50.48], [-7.51, 7.51, 50.45]], "largest_force_eV_per_A": 0.066}, "notes_on_the_results": {"warnings": ["Alone, the slab of SiGe has states deep in its gap, as a face that isn't fully reconstructed does. Its bare levels, the dipole and the work may therefore be far from a real surface's, and so may the line-up where the crystals hardly bond.", "The joined cell has rearranged, moving an atom of F in SrZnF₄ by 2.3 Å, and another search could end elsewhere.", "The crystals have begun to react or mix, and the values include that. These atoms have lost at least half of their shortest bonds to their own crystal, and are bonded to the other: 2 F of SrZnF₄ (from Zn to Si)."]}, "run_times": ["structure search with the learned potential PET-MAD and D3 (230 atoms): 785 s on 16 vCPUs (AMD EPYC).", "r²SCAN+rVV10 potentials and edges of a bulk crystal in our DFT code, 2 runs (2 to 12 atoms): 3 to 11 s each on 16 vCPUs (AMD EPYC, Intel Xeon).", "HSE06 band edges of a bulk crystal in our DFT code, 2 runs (2 to 12 atoms): 4 to 19 s each on 16 vCPUs (AMD EPYC).", "r²SCAN+rVV10 relaxation of a slab in our DFT code, 3 runs (104 to 230 atoms): 36 to 765 s each on 16 vCPUs (AMD EPYC).", "r²SCAN+rVV10 single point of a slab in our DFT code, 3 runs (104 to 230 atoms): 80 to 425 s each on 16 vCPUs (AMD EPYC)."]}